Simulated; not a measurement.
{"formula": "LaAtBr2", "space_group": "P2_1/m", "property": "orbital make-up of the electronic states", "method": {"name": "r²SCAN+rVV10, with Löwdin's projections of the states", "program": "our DFT code", "known_error": "In our tests on 61 crystals, our DFT code and VASP agreed within 0.05 eV on a centre and 1 point on a share nine times in ten, but another choice of orbitals often changes a share by 10 to 60% of itself, and typically moves a centre by 0.1 eV, or by 0.3 for an early metal's d and 0.7 for a metal's p."}, "notes": ["Our DFT code projects the states on free atoms' orbitals, made orthogonal by Löwdin's method, and our own script averages over energy, so counts and shares are approximate.", "A shell's centre is the mean energy of the middle 80% of its filled states, over all its element's atoms, and its marks are the means around their 10% and 90% points. Its count includes its share of the bonds, so a formally empty shell has one too.", "Energies are from the valence-band top, and states are counted down to −12 eV, or −17 for La 5d, At 6p and Br 4p. A shell may have gaps between its marks, so its centre is a mean and needn't be a level. Weight in a distant band can pull a mark far out, and the centre too.", "The shares of the highest filled and the lowest empty state are means over any states that are degenerate with them. Those within 0.3 eV can differ, since a flatter band nearby can outweigh that state.", "The rest of the states lies in shells that aren't named, such as most elements' outer s, or in no orbital, as between the atoms. Most metals' empty p shells aren't projected on, so their neighbours' counts and shares take in part of that weight.", "The d shell of La is wide enough to take in part of the neighbours' states, so its weight in the filled states can be too high.", "The f shell of La is empty in the free atom, so its count is mixed in from other states, and its weight in the filled states depends much on the projection.", "r²SCAN puts the empty f levels of La too low, so their share of the lowest empty states can be too high.", "These states are calculated without spin–orbit coupling, which would split At 6p and Br 4p.", "The remaining notes are on the crystal's structure and ground state.", "Nearly all the compounds of At from which the hull is built are copies of like elements' compounds, so a missing competing phase is likelier than usual.", "Spin–orbit coupling, left out unless a result names it, is strong in At. In our r²SCAN tests it raised four astatides' formation energies by 0.2 eV per At atom, lowered KAtF₄'s by as much, and narrowed the astatides' gaps by up to 0.9 eV.", "The gap of a halide in r²SCAN+rVV10 is typically 25 to 35% too narrow, by our tests.", "With spin–orbit coupling a gap in r²SCAN+rVV10 is usually too narrow, so it needn't be nearer the real one than the gap without."], "structure": {"cell": {"a": 7.791, "b": 4.607, "c": 8.355, "beta": 114.88}, "sites": [["La", "2e", 0.1746, 0.25, 0.3391], ["At", "2e", 0.7593, 0.25, 0.9306], ["Br", "2e", 0.0987, 0.25, 0.6821], ["Br", "2e", 0.6035, 0.25, 0.4085]], "relaxed_in": "r²SCAN+rVV10", "starting_structure": "a guess, made by putting other elements into another crystal's structure, with its cell estimated from like compounds, by learned potentials and a fit to DFT's volumes"}, "values": {"filled_shells": {"La 5d": {"electrons_per_atom": 1.7, "centre_eV": null, "lower_mark_eV": null, "upper_mark_eV": -0.9}, "La 4f": {"electrons_per_atom": 0.2, "centre_eV": -1.66, "lower_mark_eV": -3.2, "upper_mark_eV": -0.5}, "At 6p": {"electrons_per_atom": 5.2, "centre_eV": -1.22, "lower_mark_eV": -2.9, "upper_mark_eV": -0.3}, "Br 4p": {"electrons_per_atom": 5.4, "centre_eV": -2.63, "lower_mark_eV": -3.9, "upper_mark_eV": -1.2}}, "shares_within_0.3_eV_of_the_valence_band_top_percent": {"At 6p": 81, "Br 4p": 12, "La 5d": 4, "La 4f": 1, "the rest": 1}, "shares_within_0.3_eV_of_the_conduction_band_bottom_percent": {"La 4f": 95, "La 5d": 3, "Br 4p": 1, "the rest": 1}, "shares_of_the_highest_filled_state_percent": {"At 6p": 76, "Br 4p": 20, "La 5d": 2, "the rest": 1}, "shares_of_the_lowest_empty_state_percent": {"La 4f": 67, "La 5d": 24, "Br 4p": 2, "At 6p": 1, "the rest": 6}}, "ground_state": {"method": "r²SCAN+rVV10", "program": "our DFT code", "energy_above_hull_meV_per_atom": 1, "magnetic_order": "none"}, "notes_on_the_results": {"notes": ["Part of La 5d lies far down, among the s bands, which pull its lower mark down to −12.2 eV, and can pull its centre too, which comes out at −3.29 eV, so neither is given as a value."]}, "run_times": {"this_property": ["Our DFT code, r²SCAN+rVV10 single point with density of states (8 atoms, 96 k-points, 768-point k-mesh for the density of states): 18 s on 16 vCPUs (AMD EPYC)."]}}